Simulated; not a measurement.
{"material": "I4/mmm NbGa₃(101) on F-43m AlSb(110)", "family": "metals on semiconductors and insulators", "design": {"substrate": "AlSb", "film": "NbGa3", "fit": 1}, "method": "One abrupt interface between two stoichiometric slabs in vacuum, at 0 K, with the film strained to the substrate. Indices are on the axes of each space group's standard setting. Each crystal was relaxed beforehand in r²SCAN+rVV10 in VASP. The learned potential PET-MAD ranked its faces and endings, and with D3 chose the arrangement, and but for magnetic metals and some other magnets set the film's thinning and inner displacements and each slab's far face, which DFT holds as they are. r²SCAN+rVV10 in our DFT code (PAW, 480 eV, dipole correction) relaxed up to 6 Å on each side of the interface, and the same atoms of each slab alone, for up to three pairs of endings. The values are those of the pair with the highest work of separation less the cost of its two cuts, which is the potential's less what the bare slabs gain in DFT. Band edges are those of the unstrained bulk crystals in HSE06, plus any spin–orbit shift from r²SCAN in VASP, lined up by the atoms' potentials in each slab's middle, and followed to the interface along any field there.", "check_against_measurements": {"summary": "The barriers were compared with published measurements on 249 pairs, whatever face was measured and with a pair's two barriers related by its measured gap, and were 0.45 eV off for electrons and 0.53 for holes (root mean square), with the largest misses on wide gaps. Their differences between two substrates under one metal beat predicting none, though for electrons only narrowly without the gaps of over 5 eV, but those between two metals on one substrate didn't: they were 0.44 eV off against 0.38, though 70% of those measured at 0.2 eV or more had the right sign. The works were compared with those of 62 pairs, mostly from liquid drops on ceramics or glass and then raised by 28% (the median by which the solid metals' calculated surface energies exceed their liquids' measured surface tensions), and were 0.76 J/m² too high on average, most of all on nitrides, SiC and diamond, and their differences were worse than predicting none (1.04 against 0.54 J/m²). The dipole is unchecked. Where two metals' barriers were calculated to differ by 0.65 eV or more, the measured difference was typically a third of that, so a ranking of metals is the calculation's, and may not hold in real contacts. The 25 electron barriers that were calculated at 0.6 eV or less, with 1.5 eV or more for holes, were 0.5 eV too low on average. About a fifth of the library was added after this comparison: most of its magnets, ordered alloys and semimetals, every crystal of over 24 atoms, and those with Pr, Nd or a noble gas. Eleven electron barriers with those metals, seven of them Cr's, were then 0.77 eV off, or 0.43 without Cr on BN, which was 2.2 eV too low. Three more were stopped unfinished.", "properties": {"electron barrier": {"bar": "missed, with an error in a change of substrate of 0.63 eV, against a bar of 0.40 and 1.31 for predicting no change", "least_change_taken_as_resolved": "0.65 eV"}, "hole barrier": {"bar": "missed, with an error in a change of substrate of 0.80 eV, against a bar of 0.40 and 1.71 for predicting no change", "least_change_taken_as_resolved": "0.8 eV"}}, "failed": {"a barrier's change between two metals on one substrate": "an error of 0.44 eV, against a bar of 0.40 and 0.38 for predicting no change", "work of separation": "an error in a change of 1.04 J/m², against a bar of 0.45 and 0.54 for predicting no change"}}, "known_limit": "Against measurements of liquid metals on crystals with a gap, this method's works of separation did worse than predicting no change. They are those of ideal, clean faces, and can be many times the measured ones, above all on diamond, SiC and nitrides. Our DFT code often warns that a k-mesh, which is shifted off Γ, lacks the crystal's symmetry. For 107 bulk crystals with that warning, the HSE06 gaps were within 0.1 eV of VASP's. Its effect on the slabs is untested.", "warnings": ["Nothing tests whether the two crystals would react, or whether this interface could be grown. Other faces, endings or oxygen contents can give very different values."], "caution": "Some of these results are doubtful; see the notes after them.", "substrate": {"formula": "AlSb", "space_group": "F-43m", "lattice_lengths_A": [6.165, 6.165, 6.165], "face": "(110)", "cells_in_the_ending": 1, "outer_planes_before_relaxing": "AlSb, AlSb at 2.2 Å", "hse06_gap_eV": 1.55, "r2scan_rvv10_gap_without_spin_orbit_coupling_eV": 1.45, "spin_orbit_coupling_included": true, "bare_ionisation_energy_eV": 5.07, "bare_electron_affinity_eV": 3.51}, "film": {"formula": "NbGa3", "space_group": "I4/mmm", "lattice_lengths_A": [3.779, 3.779, 8.69], "face": "(101)", "cells_in_the_ending": 1, "outer_planes_before_relaxing": "Ga, Nb at 0.9 Å, Ga at 1.7 Å, Ga at 2.6 Å", "note": "The lattice lengths are the unstrained crystal's, and the bare levels the strained film's.", "bare_work_function_eV": 4.57}, "fit": "6 cells of NbGa₃(101) on 4 of AlSb(110), with [010] along [1-1-2], in 107.5 Å² and 184 atoms; the film is strained by +2.3% and −2.2% in the plane and +0.2% along its normal", "values": {"electron_barrier_eV": 1.0, "hole_barrier_eV": 0.55, "work_of_separation_J_per_m2": 1.68, "shortest_distance_across_A": 2.51, "interface_dipole_eV": 0.05}, "standard_errors": {}, "definitions": {"electron_barrier_eV": "The substrate's conduction edge less the Fermi level.", "hole_barrier_eV": "The Fermi level less the substrate's valence edge.", "work_of_separation_J_per_m2": "The energy to part the interface into two relaxed slabs, with the film still strained.", "shortest_distance_across_A": "The shortest distance between an atom of the substrate and one of the film.", "interface_dipole_eV": "How far joining raises the film's levels against the substrate's, from where a common vacuum level puts them."}, "search": ["the learned potential PET-MAD, with D3's dispersion, relaxed 32 placings of 2 pairs of endings, and has a work of separation of 1.74 J/m² for this one", "AlSb ends, before relaxing and in one cell of its face, in AlSb, AlSb at 2.2 Å", "NbGa₃ ends, before relaxing and in one cell of its face, in Ga, Nb at 0.9 Å, Ga at 1.7 Å, Ga at 2.6 Å"], "other_endings": ["in the same DFT with NbGa₃ ending in Ga, Ga at 0.9 Å, Nb at 1.7 Å, Ga at 2.6 Å, which ranks 0.57 J/m² behind: electron barrier 1.35 eV, hole barrier 0.21 eV, dipole −0.56 eV and work of separation 1.10 J/m² (its joined cell's furthest atom, of Ga, moved 1.38 Å; less sure, for a rearranged joined cell)"], "bonding": "shortest distance across 2.51 Å (Ga–Al, the film's atom first); contacts within 1.17 times their covalent radii and 0.7 Å of both atoms' shortest: Ga–Al 6.5 per nm² at 2.51–2.79 Å, Ga–Sb 4.7 per nm² at 2.59–3.01 Å, Nb–Al 3.7 per nm² at 2.69–3.04 Å, Nb–Sb 3.7 per nm² at 2.76–2.98 Å", "structure": {"cell_A": [[4.359, 6.165, 0.0], [-13.078, 6.165, 0.0], [0.0, 0.0, 50.4]], "symbols": "Al Sb Al Sb Al Sb Al Sb Al Sb Al Sb Al Sb Al Sb Al Sb Al Sb Al Sb Al Sb Al Sb Al Sb Al Sb Al Sb Al Sb Al Sb Al Sb Al Sb Al Sb Al Sb Al Sb Al Sb Al Sb Al Sb Al Sb Al Sb Al Sb Al Sb Al Sb Al Sb Al Sb Al Sb Al Sb Al Sb Al Sb Al Sb Al Sb Al Sb Al Sb Al Sb Al Sb Al Sb Ga Ga Nb Ga Ga Ga Nb Ga Ga Ga Nb Ga Ga Ga Nb Ga Ga Ga Nb Ga Ga Ga Nb Ga Ga Ga Nb Ga Ga Ga Nb Ga Ga Ga Nb Ga Ga Ga Nb Ga Ga Ga Nb Ga Ga Ga Nb Ga Ga Ga Nb Ga Ga Ga Nb Ga Ga Ga Nb Ga Ga Ga Nb Ga Ga Ga Nb Ga Ga Ga Nb Ga Ga Ga Nb Ga Ga Ga Nb Ga Ga Ga Nb Ga Ga Ga Nb Ga Ga Ga Nb Ga Ga Ga Nb Ga", "substrate_atoms": 88, "positions_from_the_learned_potential_A": [[-8.73, 6.65, 7.68], [-6.54, 7.9, 6.87], [-6.54, 9.22, 9.2], [-8.72, 10.77, 9.33], [-8.72, 6.19, 11.49], [-6.54, 7.74, 11.45], [-6.54, 9.25, 13.65], [-8.72, 10.79, 13.65], [-8.72, 6.17, 15.83], [-6.54, 7.71, 15.83], [-6.54, 9.25, 18.01], [-8.72, 10.79, 18.01], [-8.72, 6.17, 20.19], [-6.54, 7.71, 20.19], [-6.54, 9.25, 22.37], [-8.72, 10.79, 22.37], [-8.77, 6.13, 24.58], [-6.63, 7.71, 24.54], [-6.5, 9.09, 26.8], [-8.64, 10.72, 26.78], [-8.06, 5.22, 29.2], [-6.4, 7.36, 28.91], [-4.37, 6.65, 7.68], [-2.18, 7.9, 6.87], [-2.18, 9.22, 9.2], [-8.72, 4.61, 9.33], [-4.36, 6.19, 11.49], [-2.18, 7.74, 11.45], [-2.18, 9.25, 13.65], [-8.72, 4.62, 13.65], [-4.36, 6.17, 15.83], [-2.18, 7.71, 15.83], [-6.54, 3.08, 18.01], [-8.72, 4.62, 18.01], [-4.36, 6.17, 20.19], [-2.18, 7.71, 20.19], [-6.54, 3.08, 22.37], [-8.72, 4.62, 22.37], [-4.45, 6.26, 24.42], [-2.19, 7.63, 24.47], [-2.21, 9.14, 26.62], [-8.74, 4.51, 26.73], [-4.97, 4.74, 29.01], [-2.48, 7.43, 28.74], [-0.01, 0.49, 7.68], [-10.9, 7.9, 6.87], [-10.9, 9.22, 9.2], [0.0, 4.61, 9.33], [-0.0, 0.02, 11.49], [-10.9, 7.74, 11.45], [2.18, 3.08, 13.65], [0.0, 4.62, 13.65], [-0.0, 0.0, 15.83], [-10.9, 7.71, 15.83], [2.18, 3.08, 18.01], [0.0, 4.62, 18.01], [4.36, 6.17, 20.19], [-10.9, 7.71, 20.19], [2.18, 3.08, 22.37], [0.0, 4.62, 22.37], [-8.67, 12.29, 24.58], [-10.91, 7.72, 24.58], [2.18, 3.18, 26.71], [0.08, 4.82, 26.76], [-8.45, 11.97, 29.14], [-11.13, 7.91, 28.9], [-0.01, 6.65, 7.68], [-2.18, 1.73, 6.87], [-2.18, 3.06, 9.2], [-4.36, 4.61, 9.33], [-0.0, 6.19, 11.49], [-2.18, 1.57, 11.45], [-2.18, 3.08, 13.65], [-4.36, 4.62, 13.65], [-0.0, 6.17, 15.83], [-2.18, 1.54, 15.83], [-2.18, 3.08, 18.01], [-4.36, 4.62, 18.01], [0.0, 6.17, 20.19], [-2.18, 1.54, 20.19], [-2.18, 3.08, 22.37], [-4.36, 4.62, 22.37], [0.06, 6.21, 24.5], [-2.1, 1.55, 24.57], [-2.13, 3.35, 26.54], [-4.45, 4.59, 26.43], [0.04, 6.54, 28.86], [-2.81, 2.59, 28.96], [-2.27, 7.37, 43.53], [-6.94, 3.68, 42.9], [-5.25, 9.28, 41.92], [-2.96, 7.79, 41.0], [-7.9, 4.25, 40.21], [-5.56, 2.75, 39.32], [-3.98, 8.45, 38.45], [-1.67, 6.95, 37.58], [-6.62, 3.41, 36.71], [-5.01, 9.11, 35.86], [-2.7, 7.61, 34.99], [-7.65, 4.06, 34.16], [-5.37, 2.58, 33.19], [-3.8, 8.35, 32.37], [-6.54, 7.86, 31.68], [-6.57, 3.36, 30.58], [2.82, 6.34, 43.53], [-1.85, 2.65, 42.9], [-0.17, 8.26, 41.92], [2.13, 6.77, 41.0], [-2.81, 3.22, 40.21], [-0.48, 1.72, 39.32], [1.1, 7.42, 38.45], [3.41, 5.92, 37.58], [-1.53, 2.39, 36.71], [0.08, 8.07, 35.77], [2.39, 6.6, 35.01], [-2.61, 3.02, 33.97], [-0.44, 1.68, 33.15], [1.32, 7.31, 31.99], [-1.53, 6.84, 31.45], [-0.73, 1.83, 30.34], [-9.53, 5.32, 43.53], [-9.84, 7.79, 42.9], [0.56, 1.06, 41.92], [-10.22, 5.74, 41.0], [-10.8, 8.36, 40.21], [-8.47, 6.86, 39.32], [-11.25, 6.39, 38.45], [-8.94, 4.89, 37.58], [-9.52, 7.52, 36.71], [-12.29, 7.06, 35.82], [-9.96, 5.57, 35.06], [-10.59, 8.19, 34.11], [-8.31, 6.74, 33.31], [-11.07, 6.25, 32.4], [3.65, 5.68, 31.67], [-9.23, 7.18, 30.68], [-4.45, 4.29, 43.53], [-4.76, 6.76, 42.9], [-7.43, 6.2, 41.92], [-5.14, 4.71, 41.0], [-5.72, 7.33, 40.21], [-3.38, 5.83, 39.32], [-6.16, 5.36, 38.45], [-3.85, 3.87, 37.58], [-4.44, 6.5, 36.71], [-7.19, 6.03, 35.86], [-4.88, 4.52, 34.99], [-5.47, 7.14, 34.13], [-3.13, 5.64, 33.22], [-6.03, 5.25, 32.4], [-8.76, 4.73, 31.73], [-4.27, 6.46, 30.77], [0.64, 3.26, 43.53], [0.33, 5.74, 42.9], [-2.35, 5.17, 41.92], [-0.05, 3.68, 41.0], [-0.63, 6.3, 40.21], [1.7, 4.81, 39.32], [-1.08, 4.34, 38.45], [1.23, 2.84, 37.58], [0.65, 5.47, 36.71], [-2.09, 4.99, 35.78], [0.19, 3.49, 35.01], [-0.42, 6.1, 33.96], [1.73, 4.74, 33.23], [-0.91, 4.17, 31.83], [-3.81, 3.8, 31.42], [1.24, 5.08, 30.51], [-7.35, 8.4, 43.53], [-7.66, 10.87, 42.9], [2.74, 4.15, 41.92], [-8.05, 8.82, 41.0], [-8.62, 11.44, 40.21], [-6.29, 9.94, 39.32], [-9.07, 9.47, 38.45], [-6.76, 7.98, 37.58], [-7.34, 10.61, 36.71], [-10.12, 10.14, 35.83], [-7.8, 8.63, 35.06], [-8.42, 11.24, 34.13], [-6.18, 9.83, 33.34], [-8.86, 9.28, 32.24], [1.5, 2.67, 31.62], [-6.97, 10.42, 30.72]], "relaxed_positions_A": [[-8.73, 6.65, 7.68], [-6.54, 7.9, 6.87], [-6.54, 9.22, 9.2], [-8.72, 10.77, 9.33], [-8.72, 6.19, 11.49], [-6.54, 7.74, 11.45], [-6.54, 9.25, 13.65], [-8.72, 10.79, 13.65], [-8.72, 6.17, 15.83], [-6.54, 7.71, 15.83], [-6.54, 9.25, 18.01], [-8.72, 10.79, 18.01], [-8.72, 6.17, 20.19], [-6.54, 7.71, 20.19], [-6.54, 9.25, 22.37], [-8.72, 10.79, 22.37], [-8.76, 6.14, 24.58], [-6.63, 7.74, 24.54], [-6.52, 9.12, 26.8], [-8.67, 10.75, 26.79], [-8.08, 5.27, 29.21], [-6.4, 7.41, 28.95], [-4.37, 6.65, 7.68], [-2.18, 7.9, 6.87], [-2.18, 9.22, 9.2], [-8.72, 4.61, 9.33], [-4.36, 6.19, 11.49], [-2.18, 7.74, 11.45], [-2.18, 9.25, 13.65], [-8.72, 4.62, 13.65], [-4.36, 6.17, 15.83], [-2.18, 7.71, 15.83], [-6.54, 3.08, 18.01], [-8.72, 4.62, 18.01], [-4.36, 6.17, 20.19], [-2.18, 7.71, 20.19], [-6.54, 3.08, 22.37], [-8.72, 4.62, 22.37], [-4.46, 6.27, 24.42], [-2.19, 7.63, 24.47], [-2.24, 9.15, 26.61], [-8.75, 4.54, 26.73], [-4.81, 4.64, 29.03], [-2.51, 7.45, 28.74], [-0.01, 0.49, 7.68], [-10.9, 7.9, 6.87], [-10.9, 9.22, 9.2], [0.0, 4.61, 9.33], [-0.0, 0.02, 11.49], [-10.9, 7.74, 11.45], [2.18, 3.08, 13.65], [0.0, 4.62, 13.65], [0.0, 0.0, 15.83], [-10.9, 7.71, 15.83], [2.18, 3.08, 18.01], [0.0, 4.62, 18.01], [4.36, 6.17, 20.19], [-10.9, 7.71, 20.19], [2.18, 3.08, 22.37], [0.0, 4.62, 22.37], [-8.68, 12.29, 24.58], [-10.91, 7.73, 24.57], [2.17, 3.17, 26.71], [0.05, 4.79, 26.74], [-8.43, 11.98, 29.15], [-11.09, 7.88, 28.9], [-0.01, 6.65, 7.68], [-2.18, 1.73, 6.87], [-2.18, 3.06, 9.2], [-4.36, 4.61, 9.33], [-0.0, 6.19, 11.49], [-2.18, 1.57, 11.45], [-2.18, 3.08, 13.65], [-4.36, 4.62, 13.65], [0.0, 6.17, 15.83], [-2.18, 1.54, 15.83], [-2.18, 3.08, 18.01], [-4.36, 4.62, 18.01], [0.0, 6.17, 20.19], [-2.18, 1.54, 20.19], [-2.18, 3.08, 22.37], [-4.36, 4.62, 22.37], [0.05, 6.2, 24.51], [-2.11, 1.55, 24.56], [-2.17, 3.33, 26.55], [-4.48, 4.59, 26.42], [-0.02, 6.5, 28.85], [-2.81, 2.51, 28.96], [-2.22, 7.34, 43.57], [-6.89, 3.65, 42.94], [-5.21, 9.25, 41.96], [-2.91, 7.76, 41.04], [-7.85, 4.21, 40.24], [-5.52, 2.72, 39.35], [-3.94, 8.41, 38.48], [-1.63, 6.91, 37.61], [-6.57, 3.38, 36.75], [-4.98, 9.08, 35.88], [-2.67, 7.59, 35.01], [-7.64, 4.05, 34.18], [-5.4, 2.58, 33.2], [-3.8, 8.35, 32.37], [-6.53, 7.87, 31.67], [-6.55, 3.35, 30.56], [2.86, 6.31, 43.57], [-1.81, 2.62, 42.94], [-0.12, 8.22, 41.96], [2.17, 6.73, 41.04], [-2.76, 3.18, 40.24], [-0.43, 1.69, 39.35], [1.15, 7.38, 38.48], [3.46, 5.89, 37.61], [-1.48, 2.35, 36.75], [0.11, 8.04, 35.79], [2.42, 6.57, 35.03], [-2.58, 3.01, 34.03], [-0.43, 1.67, 33.19], [1.34, 7.32, 32.07], [-1.51, 6.84, 31.48], [-0.73, 1.83, 30.34], [-9.49, 5.28, 43.57], [-9.8, 7.76, 42.94], [0.6, 1.03, 41.96], [-10.18, 5.7, 41.04], [-10.76, 8.32, 40.24], [-8.42, 6.83, 39.35], [-11.2, 6.36, 38.48], [-8.89, 4.86, 37.61], [-9.48, 7.49, 36.75], [-12.26, 7.03, 35.84], [-9.93, 5.54, 35.06], [-10.56, 8.18, 34.15], [-8.31, 6.75, 33.31], [-11.08, 6.26, 32.42], [3.65, 5.7, 31.7], [-9.26, 7.19, 30.68], [-4.4, 4.25, 43.57], [-4.71, 6.73, 42.94], [-7.39, 6.17, 41.96], [-5.09, 4.68, 41.04], [-5.67, 7.29, 40.24], [-3.34, 5.8, 39.35], [-6.12, 5.33, 38.48], [-3.81, 3.83, 37.61], [-4.39, 6.46, 36.75], [-7.16, 6.0, 35.87], [-4.86, 4.51, 35.01], [-5.44, 7.13, 34.15], [-3.12, 5.63, 33.23], [-6.02, 5.25, 32.41], [-8.78, 4.74, 31.75], [-4.23, 6.42, 30.78], [0.68, 3.23, 43.57], [0.37, 5.7, 42.94], [-2.3, 5.14, 41.96], [-0.01, 3.65, 41.04], [-0.58, 6.27, 40.24], [1.75, 4.77, 39.35], [-1.03, 4.3, 38.48], [1.28, 2.8, 37.61], [0.7, 5.43, 36.75], [-2.06, 4.97, 35.8], [0.22, 3.47, 35.04], [-0.39, 6.07, 34.0], [1.76, 4.7, 33.25], [-0.95, 4.15, 31.82], [-3.83, 3.78, 31.45], [1.2, 5.15, 30.59], [-7.31, 8.36, 43.57], [-7.62, 10.84, 42.94], [2.78, 4.11, 41.96], [-8.0, 8.79, 41.04], [-8.58, 11.4, 40.24], [-6.24, 9.91, 39.35], [-9.02, 9.44, 38.48], [-6.71, 7.94, 37.61], [-7.3, 10.57, 36.75], [-10.08, 10.11, 35.85], [-7.77, 8.61, 35.07], [-8.4, 11.22, 34.16], [-6.17, 9.81, 33.35], [-8.87, 9.29, 32.26], [1.46, 2.66, 31.64], [-6.97, 10.43, 30.76]], "largest_force_eV_per_A": 0.023}, "notes_on_the_results": {"warnings": ["The joined cell has rearranged, moving an atom of Al in AlSb by 1.6 Å, and another search could end elsewhere."]}, "run_times": ["structure search with the learned potential PET-MAD and D3 (184 atoms): 245 s on 16 vCPUs (Intel Xeon).", "r²SCAN+rVV10 potentials and edges of a bulk crystal in our DFT code (2 atoms): 8 s on 16 vCPUs (AMD EPYC).", "HSE06 band edges of a bulk crystal in our DFT code (2 atoms): 15 s on 16 vCPUs (AMD EPYC).", "r²SCAN+rVV10 relaxation of a slab in our DFT code, 5 runs (88 to 184 atoms): 51 to 588 s each on 16 vCPUs (AMD EPYC, Intel Xeon).", "r²SCAN+rVV10 single point of a slab in our DFT code, 5 runs (88 to 184 atoms): 53 to 368 s each on 16 vCPUs (AMD EPYC, Intel Xeon)."]}